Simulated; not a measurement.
{"series": "Thermal ALD from Ru(CH2CHCHCH2)(PhEt) and N2H4", "what_changes": "the film or its face", "about": "These values are gathered from the members' own records, and the series may have further members that aren't given here. A pair of members is compared in the methods that have both. The methods disagree on it if two put it in opposite orders, each by more than any stated margin, and it's otherwise too close to tell if one is within that margin. Signs are counted likewise. A percentage is null where the mean size is within the margin. Agreement between methods doesn't show that they're right.", "quantities": [{"quantity": "the lowest temperature at which the film grows, limited or not, in K", "methods_and_checks": ["Our own mean-field simulations of thermal ALD on one face of the film, every 25 °C from 50 to 650 °C, with rate constants from plane-wave DFT: rev-vdW-DF2's structures and vibrations, and each functional's single points. Doses are 10 Pa of the precursor for 2 s and 100 Pa of each co-reactant for 10 s. optB88-vdW is close kin to rev-vdW-DF2, and RPBE has no dispersion, which can give a molecule a false barrier to landing. The model has only the film's own surface and buries free carbon only where a quantity says so, so it can miss the decomposition that ends a real window. It assumes that by-products never return, so that an uphill cycle can run, that a dose of Si or B limits itself, and that just one layer of a compound film can react in a cycle, and mixes freely. It also assumes that H and a co-reactant's own species don't crowd the precursor's, though in DFT's layers they do. Many windows rest on that, so a note gives rev-vdW-DF2's value with shared crowding where it differs. Each cycle has its own list of steps, whose choice can change a carbon-bearing precursor's growth hundreds of times, and decide whether there is any. A full layer can jam, since a step's products need their whole size in it, which can give a false lack of growth. Growth can be very sensitive to those sizes: making one residue 7% smaller cut one cycle's a hundredfold, and giving fragments that differ only in H their own sizes, in place of one, moved some onsets by over 200 K, in several functionals alike. Growth counts as the film's where it's near its composition, the precursor doesn't go on depositing with its residues, and no one foreign solid stays favoured, with over one atom a nm² of its foreign elements on the face, through all the doses (in unlimited growth, the precursor's) of the last cycle, or of most of the last ones where they swing. One usually is after some dose, so a real film may be impure. Growth doesn't count as self-limited where a longer dose of the precursor, or of a co-reactant with Al or Zn, was found to raise the deposit steeply, to several layers. All four functionals put every checked deposition from a halide, a carbonyl or RuO4 too far uphill, by about half of its enthalpy's mean size, so a lack of growth, or etching, may be false even where they agree. This model missed our pass mark against published processes (70% of each outcome right, and temperatures within 50 K, better than guessing their median and 75% in order). So did an earlier version, whose cases guided its changes. It ran at its own doses, on flat faces, and is fitted to no case, but wasn't built blind to any. Growth counted, self-limited or not, at any temperature that the paper tried, unless one foreign solid stayed favoured. The figures are rev-vdW-DF2's. Its new cases are too few for a pass. Of 6 processes that grew the metal, it grew it in 3, but all of those are just old cases with one more dose. In 6 that grew an oxide or a nitride, it grew no metal, but nothing else either. For 7 precursors, its temperatures of decomposition were a mean 219 K from the published ones (42% of the absolute temperature; +162 K with its sign), or 120 K (23%; +40 K) if their carbon can become graphite, against 85 K for guessing their median. Many of the published ones are only upper bounds, and one is disputed. On the old cases, which are no test of the changes, it grew the metal in 19 of the 24 that did (RPBE in 4, and rev-vdW-DF2 in 2 if every adsorbate crowds every other), and wrongly in 3 of the 11 that didn't. It was off by 78 K (16%; +58 K) in 18 lowest reported temperatures of growth, against 47 K for guessing, and by 267 K (50%; +255 K) in 8 of decomposition, or 126 K (24%; +37 K) with graphite, against 86 K. Temperatures outside 50 to 650 °C count as those ends, and without graphite 9 of the 15 precursors didn't decompose below 650 °C. Most of the processes that grew the metal burn the ligands of Ru, Rh or Ir, and none confirms the model's growth from a chloride, or of a silicide or an aluminide. The model also missed our pass mark on published processes for Co, Cu, Ni, Pt, W and four nitrides, with no silicide or aluminide among them. They were listed beforehand, but the model was then changed after runs on closely related cycles, and a few weren't calculated. In rev-vdW-DF2 it grew the metal in 13 of 15 that did (7 if every adsorbate crowds every other, and 4 in RPBE), though two of those were only a Cu precursor's own decomposition. The count stayed at 13 until more of nitrogen's steps were added, which made it 14, but that came after these results had been seen, so the gain is no test. It grew the metal in just 2 of 12 more that had been set aside as poorer tests. It grew a conducting nitride in 2 of 10 that did, and only from 450 °C. Of 28 that gave an oxide, another nitride or nothing, it wrongly grew the conductor in 11 (4 with that crowding), and nothing in 14. With O₂ or O₃ as the only co-reactant, all 12 processes of Co, Cu, Ni and W really gave oxides, but it gave the metal in 7. It was off by a mean 122 K (23% of the absolute temperature; +89 K with its sign) in 11 lowest reported temperatures of growth, most of all on the nitrides, against 79 K for guessing their median. In 11 temperatures of decomposition, many only bounds and none on Cu or Ni, it was off by 264 K (51%; +264 K), or 135 K (26%; +84 K) with graphite, against 66 K. Those figures count as 650 °C the 2 that didn't grow below that, and the 7 that didn't decompose (1 with graphite)."], "members": [{"member": "Ru(0001)", "note": "With shared crowding, 823 K. The cycles already deposit from 598 K in rev-vdW-DF2 (solid C), 623 K in r²SCAN+rVV10 (solid C), 573 K in optB88-vdW (solid C) and 573 K in RPBE (solid C), and only the favouring of that solid keeps this from counting. How much of it would form wasn't calculated. At 375 °C rev-vdW-DF2 favours solid C after Ru(CH2CHCHCH2)(PhEt), by 0.87 eV an atom. The model keeps such atoms on top, for another dose to remove, so a real film may be less pure, or that solid. As the precursor lands, a ligand already lets go of much of its hold on the metal, so its binding includes that, and its first barriers aren't those of the whole molecule. Whether a search finds such a form is partly chance, and can make similar precursors' binding differ by over 2 eV. The precursor's carbon has no sink in the model's main runs, so any that stays shuts the face, and limits the growth by assumption. A lack of deposition by the precursor alone, or a window's upper end, is therefore no sign that it's stable. In the other limit, if its carbon can also become graphite with no barrier, which may be too easy, the precursor alone first goes on depositing at 200 °C in rev-vdW-DF2. Only bare C atoms and chains become graphite, so any other fragments can jam the face, and delay that by over 100 K.", "rev-vdW-DF2": 623.0, "r²SCAN+rVV10": 673.0, "optB88-vdW": 598.0, "RPBE": 598.0}, {"member": "Ru(10-11)", "note": "With shared crowding, 798 K. The cycles already deposit from 673 K in optB88-vdW (solid C), and only the favouring of that solid keeps this from counting. How much of it would form wasn't calculated. At 400 °C rev-vdW-DF2 favours solid C after Ru(CH2CHCHCH2)(PhEt), by 0.92 eV an atom. The model keeps such atoms on top, for another dose to remove, so a real film may be less pure, or that solid. As the precursor lands, a ligand already lets go of much of its hold on the metal, so its binding includes that, and its first barriers aren't those of the whole molecule. Whether a search finds such a form is partly chance, and can make similar precursors' binding differ by over 2 eV. The precursor's carbon has no sink in the model's main runs, so any that stays shuts the face, and limits the growth by assumption. A lack of deposition by the precursor alone, or a window's upper end, is therefore no sign that it's stable. In the other limit, if its carbon can also become graphite with no barrier, which may be too easy, the precursor alone first goes on depositing at 400 °C in rev-vdW-DF2. Only bare C atoms and chains become graphite, so any other fragments can jam the face, and delay that by over 100 K. At 375 °C in rev-vdW-DF2; 375 to 400 °C in optB88-vdW; 275 °C in RPBE the cycles don't settle, but swing, and their mean is given. Such swings need the model's uniform layer, and may not be real.", "rev-vdW-DF2": 648.0, "r²SCAN+rVV10": 698.0, "optB88-vdW": 698.0, "RPBE": 573.0}, {"member": "Ru(10-15)", "note": "With shared crowding, 823 K. The cycles already deposit from 648 K in rev-vdW-DF2 (solid C), 673 K in r²SCAN+rVV10 (solid C) and 598 K in optB88-vdW (solid C), and only the favouring of that solid keeps this from counting. How much of it would form wasn't calculated. In the model all sites are alike, and each fragment and top has the best place that was found, so on this face every site can act as the step's edge, and the terraces have no paths of their own. As the precursor lands, a ligand already lets go of much of its hold on the metal, so its binding includes that, and its first barriers aren't those of the whole molecule. Whether a search finds such a form is partly chance, and can make similar precursors' binding differ by over 2 eV. The precursor's carbon has no sink in the model's main runs, so any that stays shuts the face, and limits the growth by assumption. A lack of deposition by the precursor alone, or a window's upper end, is therefore no sign that it's stable. In the other limit, if its carbon can also become graphite with no barrier, which may be too easy, the precursor alone first goes on depositing at 625 °C in rev-vdW-DF2. Only bare C atoms and chains become graphite, so any other fragments can jam the face, and delay that by over 100 K.", "rev-vdW-DF2": 698.0, "r²SCAN+rVV10": 723.0, "optB88-vdW": 698.0, "RPBE": 648.0}], "agreement": {"margin": 25.0, "all methods but RPBE": {"on_each_member's_sign": {"agree": 3, "disagree": 0}, "on_each_pair's_order": {"agree": 1, "disagree": 0, "too_close_to_tell": 2}}, "all methods": {"on_each_member's_sign": {"agree": 3, "disagree": 0}, "on_each_pair's_order": {"agree": 1, "disagree": 0, "too_close_to_tell": 2}}, "r²SCAN+rVV10 against rev-vdW-DF2": {"on_each_member's_sign": {"agree": 3, "disagree": 0}, "on_each_pair's_order": {"agree": 1, "disagree": 0, "too_close_to_tell": 2}, "mean_difference": 41.7, "mean_absolute_difference_as_percent_of_the_mean_size": 6.3, "mean_absolute_difference_in_changes_between_members_as_percent_of_their_mean_size": 33.3}, "optB88-vdW against rev-vdW-DF2": {"on_each_member's_sign": {"agree": 3, "disagree": 0}, "on_each_pair's_order": {"agree": 1, "disagree": 0, "too_close_to_tell": 2}, "mean_difference": 8.33, "mean_absolute_difference_as_percent_of_the_mean_size": 3.8, "mean_absolute_difference_in_changes_between_members_as_percent_of_their_mean_size": 100.0}, "RPBE against rev-vdW-DF2": {"on_each_member's_sign": {"agree": 3, "disagree": 0}, "on_each_pair's_order": {"agree": 2, "disagree": 0, "too_close_to_tell": 1}, "mean_difference": -50.0, "mean_absolute_difference_as_percent_of_the_mean_size": 7.6, "mean_absolute_difference_in_changes_between_members_as_percent_of_their_mean_size": 66.7}}}, {"quantity": "the lowest temperature at which one dose of the precursor by itself leaves a C atom a nm² in broken ligands, in K", "methods_and_checks": ["Our own mean-field simulations of thermal ALD on one face of the film, every 25 °C from 50 to 650 °C, with rate constants from plane-wave DFT: rev-vdW-DF2's structures and vibrations, and each functional's single points. Doses are 10 Pa of the precursor for 2 s and 100 Pa of each co-reactant for 10 s. optB88-vdW is close kin to rev-vdW-DF2, and RPBE has no dispersion, which can give a molecule a false barrier to landing. The model has only the film's own surface and buries free carbon only where a quantity says so, so it can miss the decomposition that ends a real window. It assumes that by-products never return, so that an uphill cycle can run, that a dose of Si or B limits itself, and that just one layer of a compound film can react in a cycle, and mixes freely. It also assumes that H and a co-reactant's own species don't crowd the precursor's, though in DFT's layers they do. Many windows rest on that, so a note gives rev-vdW-DF2's value with shared crowding where it differs. Each cycle has its own list of steps, whose choice can change a carbon-bearing precursor's growth hundreds of times, and decide whether there is any. A full layer can jam, since a step's products need their whole size in it, which can give a false lack of growth. Growth can be very sensitive to those sizes: making one residue 7% smaller cut one cycle's a hundredfold, and giving fragments that differ only in H their own sizes, in place of one, moved some onsets by over 200 K, in several functionals alike. Growth counts as the film's where it's near its composition, the precursor doesn't go on depositing with its residues, and no one foreign solid stays favoured, with over one atom a nm² of its foreign elements on the face, through all the doses (in unlimited growth, the precursor's) of the last cycle, or of most of the last ones where they swing. One usually is after some dose, so a real film may be impure. Growth doesn't count as self-limited where a longer dose of the precursor, or of a co-reactant with Al or Zn, was found to raise the deposit steeply, to several layers. All four functionals put every checked deposition from a halide, a carbonyl or RuO4 too far uphill, by about half of its enthalpy's mean size, so a lack of growth, or etching, may be false even where they agree. This model missed our pass mark against published processes (70% of each outcome right, and temperatures within 50 K, better than guessing their median and 75% in order). So did an earlier version, whose cases guided its changes. It ran at its own doses, on flat faces, and is fitted to no case, but wasn't built blind to any. Growth counted, self-limited or not, at any temperature that the paper tried, unless one foreign solid stayed favoured. The figures are rev-vdW-DF2's. Its new cases are too few for a pass. Of 6 processes that grew the metal, it grew it in 3, but all of those are just old cases with one more dose. In 6 that grew an oxide or a nitride, it grew no metal, but nothing else either. For 7 precursors, its temperatures of decomposition were a mean 219 K from the published ones (42% of the absolute temperature; +162 K with its sign), or 120 K (23%; +40 K) if their carbon can become graphite, against 85 K for guessing their median. Many of the published ones are only upper bounds, and one is disputed. On the old cases, which are no test of the changes, it grew the metal in 19 of the 24 that did (RPBE in 4, and rev-vdW-DF2 in 2 if every adsorbate crowds every other), and wrongly in 3 of the 11 that didn't. It was off by 78 K (16%; +58 K) in 18 lowest reported temperatures of growth, against 47 K for guessing, and by 267 K (50%; +255 K) in 8 of decomposition, or 126 K (24%; +37 K) with graphite, against 86 K. Temperatures outside 50 to 650 °C count as those ends, and without graphite 9 of the 15 precursors didn't decompose below 650 °C. Most of the processes that grew the metal burn the ligands of Ru, Rh or Ir, and none confirms the model's growth from a chloride, or of a silicide or an aluminide. The model also missed our pass mark on published processes for Co, Cu, Ni, Pt, W and four nitrides, with no silicide or aluminide among them. They were listed beforehand, but the model was then changed after runs on closely related cycles, and a few weren't calculated. In rev-vdW-DF2 it grew the metal in 13 of 15 that did (7 if every adsorbate crowds every other, and 4 in RPBE), though two of those were only a Cu precursor's own decomposition. The count stayed at 13 until more of nitrogen's steps were added, which made it 14, but that came after these results had been seen, so the gain is no test. It grew the metal in just 2 of 12 more that had been set aside as poorer tests. It grew a conducting nitride in 2 of 10 that did, and only from 450 °C. Of 28 that gave an oxide, another nitride or nothing, it wrongly grew the conductor in 11 (4 with that crowding), and nothing in 14. With O₂ or O₃ as the only co-reactant, all 12 processes of Co, Cu, Ni and W really gave oxides, but it gave the metal in 7. It was off by a mean 122 K (23% of the absolute temperature; +89 K with its sign) in 11 lowest reported temperatures of growth, most of all on the nitrides, against 79 K for guessing their median. In 11 temperatures of decomposition, many only bounds and none on Cu or Ni, it was off by 264 K (51%; +264 K), or 135 K (26%; +84 K) with graphite, against 66 K. Those figures count as 650 °C the 2 that didn't grow below that, and the 7 that didn't decompose (1 with graphite)."], "members": [{"member": "Ru(0001)", "note": "Perhaps lower in rev-vdW-DF2, r²SCAN+rVV10, optB88-vdW and RPBE. As the precursor lands, a ligand already lets go of much of its hold on the metal, so its binding includes that, and its first barriers aren't those of the whole molecule. Whether a search finds such a form is partly chance, and can make similar precursors' binding differ by over 2 eV. The precursor's carbon has no sink in the model's main runs, so any that stays shuts the face, and limits the growth by assumption. A lack of deposition by the precursor alone, or a window's upper end, is therefore no sign that it's stable. In the other limit, if its carbon can also become graphite with no barrier, which may be too easy, the precursor alone first goes on depositing at 200 °C in rev-vdW-DF2. Only bare C atoms and chains become graphite, so any other fragments can jam the face, and delay that by over 100 K.", "rev-vdW-DF2": 323.0, "r²SCAN+rVV10": 323.0, "optB88-vdW": 323.0, "RPBE": 323.0}, {"member": "Ru(10-11)", "note": "Perhaps lower in rev-vdW-DF2, r²SCAN+rVV10, optB88-vdW and RPBE. As the precursor lands, a ligand already lets go of much of its hold on the metal, so its binding includes that, and its first barriers aren't those of the whole molecule. Whether a search finds such a form is partly chance, and can make similar precursors' binding differ by over 2 eV. The precursor's carbon has no sink in the model's main runs, so any that stays shuts the face, and limits the growth by assumption. A lack of deposition by the precursor alone, or a window's upper end, is therefore no sign that it's stable. In the other limit, if its carbon can also become graphite with no barrier, which may be too easy, the precursor alone first goes on depositing at 400 °C in rev-vdW-DF2. Only bare C atoms and chains become graphite, so any other fragments can jam the face, and delay that by over 100 K.", "rev-vdW-DF2": 323.0, "r²SCAN+rVV10": 323.0, "optB88-vdW": 323.0, "RPBE": 323.0}, {"member": "Ru(10-15)", "note": "Perhaps lower in rev-vdW-DF2, r²SCAN+rVV10, optB88-vdW and RPBE. In the model all sites are alike, and each fragment and top has the best place that was found, so on this face every site can act as the step's edge, and the terraces have no paths of their own. As the precursor lands, a ligand already lets go of much of its hold on the metal, so its binding includes that, and its first barriers aren't those of the whole molecule. Whether a search finds such a form is partly chance, and can make similar precursors' binding differ by over 2 eV. The precursor's carbon has no sink in the model's main runs, so any that stays shuts the face, and limits the growth by assumption. A lack of deposition by the precursor alone, or a window's upper end, is therefore no sign that it's stable. In the other limit, if its carbon can also become graphite with no barrier, which may be too easy, the precursor alone first goes on depositing at 625 °C in rev-vdW-DF2. Only bare C atoms and chains become graphite, so any other fragments can jam the face, and delay that by over 100 K.", "rev-vdW-DF2": 323.0, "r²SCAN+rVV10": 323.0, "optB88-vdW": 323.0, "RPBE": 323.0}], "agreement": {"margin": 25.0, "all methods but RPBE": {"on_each_member's_sign": {"agree": 3, "disagree": 0}, "on_each_pair's_order": {"agree": 0, "disagree": 0, "too_close_to_tell": 3}}, "all methods": {"on_each_member's_sign": {"agree": 3, "disagree": 0}, "on_each_pair's_order": {"agree": 0, "disagree": 0, "too_close_to_tell": 3}}, "r²SCAN+rVV10 against rev-vdW-DF2": {"on_each_member's_sign": {"agree": 3, "disagree": 0}, "on_each_pair's_order": {"agree": 0, "disagree": 0, "too_close_to_tell": 3}, "mean_difference": 0.0, "mean_absolute_difference_as_percent_of_the_mean_size": 0.0, "mean_absolute_difference_in_changes_between_members_as_percent_of_their_mean_size": null}, "optB88-vdW against rev-vdW-DF2": {"on_each_member's_sign": {"agree": 3, "disagree": 0}, "on_each_pair's_order": {"agree": 0, "disagree": 0, "too_close_to_tell": 3}, "mean_difference": 0.0, "mean_absolute_difference_as_percent_of_the_mean_size": 0.0, "mean_absolute_difference_in_changes_between_members_as_percent_of_their_mean_size": null}, "RPBE against rev-vdW-DF2": {"on_each_member's_sign": {"agree": 3, "disagree": 0}, "on_each_pair's_order": {"agree": 0, "disagree": 0, "too_close_to_tell": 3}, "mean_difference": 0.0, "mean_absolute_difference_as_percent_of_the_mean_size": 0.0, "mean_absolute_difference_in_changes_between_members_as_percent_of_their_mean_size": null}}}, {"quantity": "the lowest temperature at which the precursor by itself goes on depositing if its carbon can also become graphite with no barrier, in K", "methods_and_checks": ["Our own mean-field simulations of thermal ALD on one face of the film, every 25 °C from 50 to 650 °C, with rate constants from plane-wave DFT: rev-vdW-DF2's structures and vibrations, and each functional's single points. Doses are 10 Pa of the precursor for 2 s and 100 Pa of each co-reactant for 10 s. optB88-vdW is close kin to rev-vdW-DF2, and RPBE has no dispersion, which can give a molecule a false barrier to landing. The model has only the film's own surface and buries free carbon only where a quantity says so, so it can miss the decomposition that ends a real window. It assumes that by-products never return, so that an uphill cycle can run, that a dose of Si or B limits itself, and that just one layer of a compound film can react in a cycle, and mixes freely. It also assumes that H and a co-reactant's own species don't crowd the precursor's, though in DFT's layers they do. Many windows rest on that, so a note gives rev-vdW-DF2's value with shared crowding where it differs. Each cycle has its own list of steps, whose choice can change a carbon-bearing precursor's growth hundreds of times, and decide whether there is any. A full layer can jam, since a step's products need their whole size in it, which can give a false lack of growth. Growth can be very sensitive to those sizes: making one residue 7% smaller cut one cycle's a hundredfold, and giving fragments that differ only in H their own sizes, in place of one, moved some onsets by over 200 K, in several functionals alike. Growth counts as the film's where it's near its composition, the precursor doesn't go on depositing with its residues, and no one foreign solid stays favoured, with over one atom a nm² of its foreign elements on the face, through all the doses (in unlimited growth, the precursor's) of the last cycle, or of most of the last ones where they swing. One usually is after some dose, so a real film may be impure. Growth doesn't count as self-limited where a longer dose of the precursor, or of a co-reactant with Al or Zn, was found to raise the deposit steeply, to several layers. All four functionals put every checked deposition from a halide, a carbonyl or RuO4 too far uphill, by about half of its enthalpy's mean size, so a lack of growth, or etching, may be false even where they agree. This model missed our pass mark against published processes (70% of each outcome right, and temperatures within 50 K, better than guessing their median and 75% in order). So did an earlier version, whose cases guided its changes. It ran at its own doses, on flat faces, and is fitted to no case, but wasn't built blind to any. Growth counted, self-limited or not, at any temperature that the paper tried, unless one foreign solid stayed favoured. The figures are rev-vdW-DF2's. Its new cases are too few for a pass. Of 6 processes that grew the metal, it grew it in 3, but all of those are just old cases with one more dose. In 6 that grew an oxide or a nitride, it grew no metal, but nothing else either. For 7 precursors, its temperatures of decomposition were a mean 219 K from the published ones (42% of the absolute temperature; +162 K with its sign), or 120 K (23%; +40 K) if their carbon can become graphite, against 85 K for guessing their median. Many of the published ones are only upper bounds, and one is disputed. On the old cases, which are no test of the changes, it grew the metal in 19 of the 24 that did (RPBE in 4, and rev-vdW-DF2 in 2 if every adsorbate crowds every other), and wrongly in 3 of the 11 that didn't. It was off by 78 K (16%; +58 K) in 18 lowest reported temperatures of growth, against 47 K for guessing, and by 267 K (50%; +255 K) in 8 of decomposition, or 126 K (24%; +37 K) with graphite, against 86 K. Temperatures outside 50 to 650 °C count as those ends, and without graphite 9 of the 15 precursors didn't decompose below 650 °C. Most of the processes that grew the metal burn the ligands of Ru, Rh or Ir, and none confirms the model's growth from a chloride, or of a silicide or an aluminide. The model also missed our pass mark on published processes for Co, Cu, Ni, Pt, W and four nitrides, with no silicide or aluminide among them. They were listed beforehand, but the model was then changed after runs on closely related cycles, and a few weren't calculated. In rev-vdW-DF2 it grew the metal in 13 of 15 that did (7 if every adsorbate crowds every other, and 4 in RPBE), though two of those were only a Cu precursor's own decomposition. The count stayed at 13 until more of nitrogen's steps were added, which made it 14, but that came after these results had been seen, so the gain is no test. It grew the metal in just 2 of 12 more that had been set aside as poorer tests. It grew a conducting nitride in 2 of 10 that did, and only from 450 °C. Of 28 that gave an oxide, another nitride or nothing, it wrongly grew the conductor in 11 (4 with that crowding), and nothing in 14. With O₂ or O₃ as the only co-reactant, all 12 processes of Co, Cu, Ni and W really gave oxides, but it gave the metal in 7. It was off by a mean 122 K (23% of the absolute temperature; +89 K with its sign) in 11 lowest reported temperatures of growth, most of all on the nitrides, against 79 K for guessing their median. In 11 temperatures of decomposition, many only bounds and none on Cu or Ni, it was off by 264 K (51%; +264 K), or 135 K (26%; +84 K) with graphite, against 66 K. Those figures count as 650 °C the 2 that didn't grow below that, and the 7 that didn't decompose (1 with graphite)."], "members": [{"member": "Ru(0001)", "note": "As the precursor lands, a ligand already lets go of much of its hold on the metal, so its binding includes that, and its first barriers aren't those of the whole molecule. Whether a search finds such a form is partly chance, and can make similar precursors' binding differ by over 2 eV. The precursor's carbon has no sink in the model's main runs, so any that stays shuts the face, and limits the growth by assumption. A lack of deposition by the precursor alone, or a window's upper end, is therefore no sign that it's stable. In the other limit, if its carbon can also become graphite with no barrier, which may be too easy, the precursor alone first goes on depositing at 200 °C in rev-vdW-DF2. Only bare C atoms and chains become graphite, so any other fragments can jam the face, and delay that by over 100 K.", "rev-vdW-DF2": 473.0, "r²SCAN+rVV10": 498.0, "optB88-vdW": 523.0, "RPBE": 448.0}, {"member": "Ru(10-11)", "note": "With shared crowding, 623 K. As the precursor lands, a ligand already lets go of much of its hold on the metal, so its binding includes that, and its first barriers aren't those of the whole molecule. Whether a search finds such a form is partly chance, and can make similar precursors' binding differ by over 2 eV. The precursor's carbon has no sink in the model's main runs, so any that stays shuts the face, and limits the growth by assumption. A lack of deposition by the precursor alone, or a window's upper end, is therefore no sign that it's stable. In the other limit, if its carbon can also become graphite with no barrier, which may be too easy, the precursor alone first goes on depositing at 400 °C in rev-vdW-DF2. Only bare C atoms and chains become graphite, so any other fragments can jam the face, and delay that by over 100 K.", "rev-vdW-DF2": 673.0, "r²SCAN+rVV10": 723.0, "optB88-vdW": 598.0, "RPBE": 498.0}, {"member": "Ru(10-15)", "note": "No temperature can be given in r²SCAN+rVV10. With shared crowding, 423 K. In the model all sites are alike, and each fragment and top has the best place that was found, so on this face every site can act as the step's edge, and the terraces have no paths of their own. As the precursor lands, a ligand already lets go of much of its hold on the metal, so its binding includes that, and its first barriers aren't those of the whole molecule. Whether a search finds such a form is partly chance, and can make similar precursors' binding differ by over 2 eV. The precursor's carbon has no sink in the model's main runs, so any that stays shuts the face, and limits the growth by assumption. A lack of deposition by the precursor alone, or a window's upper end, is therefore no sign that it's stable. In the other limit, if its carbon can also become graphite with no barrier, which may be too easy, the precursor alone first goes on depositing at 625 °C in rev-vdW-DF2. Only bare C atoms and chains become graphite, so any other fragments can jam the face, and delay that by over 100 K.", "rev-vdW-DF2": 898.0, "optB88-vdW": 473.0, "RPBE": 473.0}], "agreement": {"margin": 25.0, "all methods but RPBE": {"on_each_member's_sign": {"agree": 3, "disagree": 0}, "on_each_pair's_order": {"agree": 1, "disagree": 2}}, "all methods": {"on_each_member's_sign": {"agree": 3, "disagree": 0}, "on_each_pair's_order": {"agree": 1, "disagree": 2}}, "optB88-vdW against rev-vdW-DF2": {"on_each_member's_sign": {"agree": 3, "disagree": 0}, "on_each_pair's_order": {"agree": 1, "disagree": 2}, "mean_difference": -150.0, "mean_absolute_difference_as_percent_of_the_mean_size": 26.9, "mean_absolute_difference_in_changes_between_members_as_percent_of_their_mean_size": 111.8}, "r²SCAN+rVV10 against rev-vdW-DF2": {"on_each_member's_sign": {"agree": 2, "disagree": 0}, "on_each_pair's_order": {"agree": 1, "disagree": 0}, "mean_difference": 37.5, "mean_absolute_difference_as_percent_of_the_mean_size": 6.5, "mean_absolute_difference_in_changes_between_members_as_percent_of_their_mean_size": 12.5}, "RPBE against rev-vdW-DF2": {"on_each_member's_sign": {"agree": 3, "disagree": 0}, "on_each_pair's_order": {"agree": 1, "disagree": 0, "too_close_to_tell": 2}, "mean_difference": -208.0, "mean_absolute_difference_as_percent_of_the_mean_size": 30.6, "mean_absolute_difference_in_changes_between_members_as_percent_of_their_mean_size": 94.1}}}, {"quantity": "the width of the film's window of self-limited growth up to 400 °C, in K (25 for each temperature in it)", "methods_and_checks": ["Our own mean-field simulations of thermal ALD on one face of the film, every 25 °C from 50 to 650 °C, with rate constants from plane-wave DFT: rev-vdW-DF2's structures and vibrations, and each functional's single points. Doses are 10 Pa of the precursor for 2 s and 100 Pa of each co-reactant for 10 s. optB88-vdW is close kin to rev-vdW-DF2, and RPBE has no dispersion, which can give a molecule a false barrier to landing. The model has only the film's own surface and buries free carbon only where a quantity says so, so it can miss the decomposition that ends a real window. It assumes that by-products never return, so that an uphill cycle can run, that a dose of Si or B limits itself, and that just one layer of a compound film can react in a cycle, and mixes freely. It also assumes that H and a co-reactant's own species don't crowd the precursor's, though in DFT's layers they do. Many windows rest on that, so a note gives rev-vdW-DF2's value with shared crowding where it differs. Each cycle has its own list of steps, whose choice can change a carbon-bearing precursor's growth hundreds of times, and decide whether there is any. A full layer can jam, since a step's products need their whole size in it, which can give a false lack of growth. Growth can be very sensitive to those sizes: making one residue 7% smaller cut one cycle's a hundredfold, and giving fragments that differ only in H their own sizes, in place of one, moved some onsets by over 200 K, in several functionals alike. Growth counts as the film's where it's near its composition, the precursor doesn't go on depositing with its residues, and no one foreign solid stays favoured, with over one atom a nm² of its foreign elements on the face, through all the doses (in unlimited growth, the precursor's) of the last cycle, or of most of the last ones where they swing. One usually is after some dose, so a real film may be impure. Growth doesn't count as self-limited where a longer dose of the precursor, or of a co-reactant with Al or Zn, was found to raise the deposit steeply, to several layers. All four functionals put every checked deposition from a halide, a carbonyl or RuO4 too far uphill, by about half of its enthalpy's mean size, so a lack of growth, or etching, may be false even where they agree. This model missed our pass mark against published processes (70% of each outcome right, and temperatures within 50 K, better than guessing their median and 75% in order). So did an earlier version, whose cases guided its changes. It ran at its own doses, on flat faces, and is fitted to no case, but wasn't built blind to any. Growth counted, self-limited or not, at any temperature that the paper tried, unless one foreign solid stayed favoured. The figures are rev-vdW-DF2's. Its new cases are too few for a pass. Of 6 processes that grew the metal, it grew it in 3, but all of those are just old cases with one more dose. In 6 that grew an oxide or a nitride, it grew no metal, but nothing else either. For 7 precursors, its temperatures of decomposition were a mean 219 K from the published ones (42% of the absolute temperature; +162 K with its sign), or 120 K (23%; +40 K) if their carbon can become graphite, against 85 K for guessing their median. Many of the published ones are only upper bounds, and one is disputed. On the old cases, which are no test of the changes, it grew the metal in 19 of the 24 that did (RPBE in 4, and rev-vdW-DF2 in 2 if every adsorbate crowds every other), and wrongly in 3 of the 11 that didn't. It was off by 78 K (16%; +58 K) in 18 lowest reported temperatures of growth, against 47 K for guessing, and by 267 K (50%; +255 K) in 8 of decomposition, or 126 K (24%; +37 K) with graphite, against 86 K. Temperatures outside 50 to 650 °C count as those ends, and without graphite 9 of the 15 precursors didn't decompose below 650 °C. Most of the processes that grew the metal burn the ligands of Ru, Rh or Ir, and none confirms the model's growth from a chloride, or of a silicide or an aluminide. The model also missed our pass mark on published processes for Co, Cu, Ni, Pt, W and four nitrides, with no silicide or aluminide among them. They were listed beforehand, but the model was then changed after runs on closely related cycles, and a few weren't calculated. In rev-vdW-DF2 it grew the metal in 13 of 15 that did (7 if every adsorbate crowds every other, and 4 in RPBE), though two of those were only a Cu precursor's own decomposition. The count stayed at 13 until more of nitrogen's steps were added, which made it 14, but that came after these results had been seen, so the gain is no test. It grew the metal in just 2 of 12 more that had been set aside as poorer tests. It grew a conducting nitride in 2 of 10 that did, and only from 450 °C. Of 28 that gave an oxide, another nitride or nothing, it wrongly grew the conductor in 11 (4 with that crowding), and nothing in 14. With O₂ or O₃ as the only co-reactant, all 12 processes of Co, Cu, Ni and W really gave oxides, but it gave the metal in 7. It was off by a mean 122 K (23% of the absolute temperature; +89 K with its sign) in 11 lowest reported temperatures of growth, most of all on the nitrides, against 79 K for guessing their median. In 11 temperatures of decomposition, many only bounds and none on Cu or Ni, it was off by 264 K (51%; +264 K), or 135 K (26%; +84 K) with graphite, against 66 K. Those figures count as 650 °C the 2 that didn't grow below that, and the 7 that didn't decompose (1 with graphite)."], "members": [{"member": "Ru(0001)", "note": "With shared crowding, 0 K. The precursor's own deposition leaves 0 K of rev-vdW-DF2's window if its carbon can also become graphite with no barrier. At 375 °C rev-vdW-DF2 favours solid C after Ru(CH2CHCHCH2)(PhEt), by 0.87 eV an atom. The model keeps such atoms on top, for another dose to remove, so a real film may be less pure, or that solid. As the precursor lands, a ligand already lets go of much of its hold on the metal, so its binding includes that, and its first barriers aren't those of the whole molecule. Whether a search finds such a form is partly chance, and can make similar precursors' binding differ by over 2 eV. The precursor's carbon has no sink in the model's main runs, so any that stays shuts the face, and limits the growth by assumption. A lack of deposition by the precursor alone, or a window's upper end, is therefore no sign that it's stable. In the other limit, if its carbon can also become graphite with no barrier, which may be too easy, the precursor alone first goes on depositing at 200 °C in rev-vdW-DF2. Only bare C atoms and chains become graphite, so any other fragments can jam the face, and delay that by over 100 K.", "rev-vdW-DF2": 75.0, "r²SCAN+rVV10": 25.0, "optB88-vdW": 100.0, "RPBE": 100.0}, {"member": "Ru(10-11)", "note": "With shared crowding, 0 K. The precursor's own deposition leaves 25 K of rev-vdW-DF2's window if its carbon can also become graphite with no barrier. At 400 °C rev-vdW-DF2 favours solid C after Ru(CH2CHCHCH2)(PhEt), by 0.92 eV an atom. The model keeps such atoms on top, for another dose to remove, so a real film may be less pure, or that solid. As the precursor lands, a ligand already lets go of much of its hold on the metal, so its binding includes that, and its first barriers aren't those of the whole molecule. Whether a search finds such a form is partly chance, and can make similar precursors' binding differ by over 2 eV. The precursor's carbon has no sink in the model's main runs, so any that stays shuts the face, and limits the growth by assumption. A lack of deposition by the precursor alone, or a window's upper end, is therefore no sign that it's stable. In the other limit, if its carbon can also become graphite with no barrier, which may be too easy, the precursor alone first goes on depositing at 400 °C in rev-vdW-DF2. Only bare C atoms and chains become graphite, so any other fragments can jam the face, and delay that by over 100 K. At 375 °C in rev-vdW-DF2; 375 to 400 °C in optB88-vdW; 275 °C in RPBE the cycles don't settle, but swing, and their mean is given. Such swings need the model's uniform layer, and may not be real.", "rev-vdW-DF2": 50.0, "r²SCAN+rVV10": 0.0, "optB88-vdW": 0.0, "RPBE": 125.0}, {"member": "Ru(10-15)", "note": "In the model all sites are alike, and each fragment and top has the best place that was found, so on this face every site can act as the step's edge, and the terraces have no paths of their own. As the precursor lands, a ligand already lets go of much of its hold on the metal, so its binding includes that, and its first barriers aren't those of the whole molecule. Whether a search finds such a form is partly chance, and can make similar precursors' binding differ by over 2 eV. The precursor's carbon has no sink in the model's main runs, so any that stays shuts the face, and limits the growth by assumption. A lack of deposition by the precursor alone, or a window's upper end, is therefore no sign that it's stable. In the other limit, if its carbon can also become graphite with no barrier, which may be too easy, the precursor alone first goes on depositing at 625 °C in rev-vdW-DF2. Only bare C atoms and chains become graphite, so any other fragments can jam the face, and delay that by over 100 K.", "rev-vdW-DF2": 0.0, "r²SCAN+rVV10": 0.0, "optB88-vdW": 0.0, "RPBE": 50.0}], "agreement": {"margin": 25.0, "all methods but RPBE": {"on_each_member's_sign": {"agree": 0, "disagree": 0, "too_close_to_tell": 3}, "on_each_pair's_order": {"agree": 0, "disagree": 0, "too_close_to_tell": 3}}, "all methods": {"on_each_member's_sign": {"agree": 0, "disagree": 0, "too_close_to_tell": 3}, "on_each_pair's_order": {"agree": 0, "disagree": 0, "too_close_to_tell": 3}}, "r²SCAN+rVV10 against rev-vdW-DF2": {"on_each_member's_sign": {"agree": 0, "disagree": 0, "too_close_to_tell": 3}, "on_each_pair's_order": {"agree": 0, "disagree": 0, "too_close_to_tell": 3}, "mean_difference": -33.3, "mean_absolute_difference_as_percent_of_the_mean_size": 80.0, "mean_absolute_difference_in_changes_between_members_as_percent_of_their_mean_size": 66.7}, "optB88-vdW against rev-vdW-DF2": {"on_each_member's_sign": {"agree": 1, "disagree": 0, "too_close_to_tell": 2}, "on_each_pair's_order": {"agree": 1, "disagree": 0, "too_close_to_tell": 2}, "mean_difference": -8.33, "mean_absolute_difference_as_percent_of_the_mean_size": 60.0, "mean_absolute_difference_in_changes_between_members_as_percent_of_their_mean_size": 100.0}, "RPBE against rev-vdW-DF2": {"on_each_member's_sign": {"agree": 2, "disagree": 0, "too_close_to_tell": 1}, "on_each_pair's_order": {"agree": 2, "disagree": 0, "too_close_to_tell": 1}, "mean_difference": 50.0, "mean_absolute_difference_as_percent_of_the_mean_size": 120.0, "mean_absolute_difference_in_changes_between_members_as_percent_of_their_mean_size": 66.7}}}]}